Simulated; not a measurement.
{"material": "R-3 Y₆WO₁₂(01-12) on Pmn2₁ Cu₂ZnSiS₄(110)", "family": "junctions of semiconductors and insulators", "design": {"substrate": "Cu2ZnSiS4", "film": "Y6WO12", "fit": 1}, "method": "One abrupt interface between two stoichiometric slabs in vacuum, at 0 K, with the film strained to the substrate. Each crystal was relaxed beforehand in r²SCAN+rVV10 in VASP. The learned potential PET-MAD ranked its faces and endings, and with D3 chose the arrangement, and but for a ferromagnet set the film's thinning and inner displacements and each slab's far face, which DFT holds as they are. r²SCAN+rVV10 in our DFT code (PAW, 480 eV, dipole correction) relaxed up to 6 Å on each side of the interface, and the same atoms of each slab alone, for up to three pairs of endings. The values are those of the pair with the highest work of separation less what its two cuts cost in the potential. Band edges are those of the unstrained bulk crystals in HSE06, plus any spin–orbit shift from r²SCAN in VASP, lined up by the atoms' potentials in each slab's middle, and followed to the interface along any field there.", "check_against_measurements": {"summary": "The valence offsets were compared with published measurements on 103 pairs, whatever face was measured, and the conduction offsets on 40, many of them derived from measured gaps. They were 0.91 and 0.93 eV off (root mean square). Half of the valence offsets were within 0.38 eV, but 19 missed by over 1 eV, and the worst by 3.9 eV. Sorted afterwards, those with a face that is said to be made neutral by a partly filled plane, or with a warning of a field, did no better than predicting no change, and those with a gap of over 6 eV were about 1.2 eV off. The work and the dipole are unchecked. About a fifth of the library was added after this comparison: most of its magnets, ordered alloys and semimetals, every crystal of over 24 atoms, and those with Pr, Nd or a noble gas.", "properties": {"valence offset": {"bar": "missed, with a mean error in a change of 0.92 eV, against a bar of 0.35 and 1.76 for predicting no change", "least_change_taken_as_resolved": "0.95 eV"}, "conduction offset": {"bar": "missed, with a mean error in a change of 0.70 eV, against a bar of 0.35 and 1.42 for predicting no change", "least_change_taken_as_resolved": "0.95 eV"}}}, "known_limit": "Where a line on other endings gives only their values, their warnings weren't printed. Such an ending may have a field, charge in its bands, next to no gap or rearranged atoms, as about half of those in a test of junctions did.", "warnings": ["Nothing tests whether the two crystals would react, or whether this interface could be grown. Other faces, endings or oxygen contents can give very different values."], "caution": "Some of these results are doubtful; see the notes after them.", "substrate": {"formula": "Cu2ZnSiS4", "space_group": "Pmn2_1", "lattice_lengths_A": [7.283, 6.384, 6.099], "face": "(110)", "cells_in_the_ending": 1, "outer_planes_before_relaxing": "ZnS, CuS at 0.4 Å, CuS at 1.1 Å, SiS at 1.6 Å", "hse06_gap_eV": 2.7, "spin_orbit_coupling_included": true, "bare_ionisation_energy_eV": 5.7, "bare_electron_affinity_eV": 3.0}, "film": {"formula": "Y6WO12", "space_group": "R-3", "lattice_lengths_A": [9.737, 9.737, 9.293], "face": "(01-12)", "cells_in_the_ending": 1, "outer_planes_before_relaxing": "Y, O₂ at 0.7 Å, YO₂ at 1.2 Å, YO₂ at 2.0 Å", "hse06_gap_eV": 4.42, "spin_orbit_coupling_included": true, "bare_ionisation_energy_eV": 5.59, "bare_electron_affinity_eV": 1.17}, "fit": "1 cell of Y₆WO₁₂(01-12) on 1 of Cu₂ZnSiS₄(110), with [01-1-1] along [001], in 59.1 Å² and 159 atoms; the film is strained by −0.5% and −5.0% in the plane and +2.4% along its normal", "values": {"valence_offset_eV": -1.84, "conduction_offset_eV": -0.12, "work_of_separation_J_per_m2": 1.06, "shortest_distance_across_A": 2.0, "interface_dipole_eV": -1.96, "alignment": "between types I and II, as the two conduction edges are nearly level"}, "standard_errors": {"work_of_separation_J_per_m2": 0.09, "valence_offset_eV": 0.36, "conduction_offset_eV": 0.36, "interface_dipole_eV": 0.38, "shortest_distance_across_A": 0.01}, "definitions": {"valence_offset_eV": "The film's valence edge less the substrate's.", "conduction_offset_eV": "The film's conduction edge less the substrate's.", "work_of_separation_J_per_m2": "The energy to part the interface into two relaxed slabs, with the film still strained.", "shortest_distance_across_A": "The shortest distance between an atom of the substrate and one of the film.", "interface_dipole_eV": "How far joining raises the film's levels against the substrate's, from where a common vacuum level puts them.", "standard_errors": "Rough allowances for tied endings, a field in a slab or charge in r²SCAN's bands. They aren't statistical, and leave out the method's own error."}, "search": ["the learned potential PET-MAD, with D3's dispersion, relaxed 64 placings of 2 pairs of endings, and has a work of separation of 1.15 J/m² for this one", "Cu₂ZnSiS₄ ends, before relaxing and in one cell of its face, in ZnS, CuS at 0.4 Å, CuS at 1.1 Å, SiS at 1.6 Å", "Y₆WO₁₂ ends, before relaxing and in one cell of its face, in Y, O₂ at 0.7 Å, YO₂ at 1.2 Å, YO₂ at 2.0 Å"], "other_endings": ["in the same DFT with Y₆WO₁₂ ending in O, Y at 0.6 Å, O at 1.0 Å, YO₂ at 1.5 Å, which ranks 0.03 J/m² behind: valence offset −2.56 eV, conduction offset −0.84 eV, dipole −1.20 eV and work of separation 0.88 J/m²", "another pair of endings ties with the first, in this ranking or in the potential's alone, so its values could have come first"], "bonding": "shortest distance across 2.00 Å (O–Cu, the film's atom first); contacts within 1.17 times their covalent radii and 0.7 Å of both atoms' shortest: O–Cu 1.7 per nm² at 2.00 Å, O–Zn 1.7 per nm² at 2.03 Å, Y–S 5.1 per nm² at 2.86–3.07 Å", "structure": {"cell_A": [[6.099, 0.0, 0.0], [0.0, 9.685, 0.0], [0.0, 0.0, 53.76]], "symbols": "Zn S Cu S Cu S Si S S Si S Cu S Cu S Zn Zn S Cu S Cu S Si S S Si S Cu S Cu S Zn Zn S Cu S Cu S Si S S Si S Cu S Cu S Zn Zn S Cu S Cu S Si S S Si S Cu S Cu S Zn Y O O O Y O Y O O W O O Y O Y O O O Y Y O O O Y O Y O O W O O Y O Y O O O Y Y O O O Y O Y O O W O O Y O Y O O O Y Y O O O Y O Y O O W O O Y O Y O O O Y Y O O O Y O Y O O W O O Y O Y O O O Y", "substrate_atoms": 64, "positions_from_the_learned_potential_A": [[5.89, 3.18, 7.52], [3.77, 2.81, 6.84], [2.88, 4.63, 7.76], [0.77, 5.22, 7.34], [5.8, 9.26, 8.59], [3.73, 9.22, 7.92], [3.11, 1.48, 8.38], [0.94, 1.41, 8.33], [4.02, 5.85, 9.23], [0.07, 5.77, 9.28], [0.85, 7.72, 9.68], [3.13, 7.93, 9.67], [3.8, 2.17, 10.34], [6.08, 2.22, 10.27], [0.74, 4.35, 10.75], [3.09, 4.37, 10.77], [0.04, 8.44, 11.76], [3.82, 8.41, 11.77], [3.03, 0.83, 12.05], [0.77, 0.94, 12.09], [6.08, 5.02, 12.8], [3.82, 5.07, 12.91], [3.09, 7.06, 13.26], [0.95, 7.02, 13.31], [4.0, 1.6, 13.97], [0.05, 1.55, 14.02], [0.77, 3.54, 14.37], [3.03, 3.6, 14.48], [3.82, 7.67, 15.19], [6.08, 7.78, 15.23], [0.75, 0.23, 15.53], [3.09, 0.19, 15.57], [0.04, 4.21, 16.51], [3.8, 4.18, 16.55], [3.03, 6.31, 16.85], [0.77, 6.42, 16.89], [6.08, 0.81, 17.6], [3.82, 0.86, 17.71], [3.09, 2.85, 18.06], [0.95, 2.81, 18.11], [4.0, 7.07, 18.77], [0.05, 7.03, 18.82], [0.77, 9.02, 19.17], [3.03, 9.07, 19.28], [3.81, 3.43, 20.0], [6.08, 3.57, 20.03], [0.77, 5.69, 20.33], [3.09, 5.62, 20.31], [0.06, 0.03, 21.32], [3.82, 0.04, 21.3], [3.02, 2.17, 21.79], [0.73, 2.24, 21.74], [0.09, 6.31, 22.44], [3.91, 6.35, 22.42], [3.16, 8.35, 22.79], [1.03, 8.32, 22.89], [3.95, 2.81, 23.77], [0.0, 2.86, 23.68], [0.76, 4.83, 24.05], [2.89, 4.72, 23.52], [3.94, 8.88, 24.66], [0.15, 9.09, 24.85], [0.65, 1.57, 25.22], [3.0, 1.38, 25.43], [4.57, 5.42, 46.92], [4.21, 7.44, 46.68], [0.62, 2.61, 46.29], [0.38, 9.4, 46.02], [2.57, 8.59, 45.79], [3.27, 4.13, 46.11], [1.44, 4.53, 45.11], [4.67, 1.62, 44.82], [5.49, 5.39, 45.07], [0.4, 1.32, 45.02], [1.56, 6.89, 45.0], [2.17, 0.82, 44.58], [5.65, 7.72, 44.62], [3.65, 8.16, 43.98], [4.47, 3.7, 43.92], [0.6, 2.91, 43.74], [6.01, 0.02, 43.36], [2.64, 4.86, 43.34], [3.78, 0.46, 42.96], [2.35, 6.91, 42.67], [3.52, 2.53, 42.34], [0.06, 7.1, 42.34], [5.43, 4.5, 41.82], [1.65, 3.56, 41.78], [2.44, 8.83, 41.68], [0.5, 9.51, 41.07], [3.82, 6.58, 40.91], [4.55, 0.51, 40.83], [5.65, 6.1, 40.76], [0.64, 2.01, 40.69], [1.38, 5.61, 40.6], [4.69, 2.69, 40.45], [2.76, 3.31, 39.8], [3.54, 8.64, 39.73], [5.84, 7.7, 39.68], [5.14, 5.04, 39.21], [1.68, 0.02, 39.15], [2.85, 5.28, 38.83], [1.43, 2.08, 38.52], [2.59, 7.34, 38.2], [5.23, 2.32, 38.13], [4.53, 9.35, 37.67], [0.74, 8.41, 37.62], [1.51, 4.04, 37.55], [5.68, 4.67, 36.9], [2.9, 1.74, 36.75], [3.63, 5.35, 36.66], [4.73, 1.26, 36.59], [5.82, 6.85, 36.52], [0.46, 0.77, 36.43], [3.77, 7.53, 36.28], [1.84, 8.16, 35.64], [2.62, 3.79, 35.56], [4.92, 2.85, 35.51], [4.23, 0.19, 35.05], [0.76, 4.86, 34.98], [1.93, 0.44, 34.67], [0.51, 6.92, 34.35], [1.68, 2.5, 34.04], [4.31, 7.16, 33.97], [3.61, 4.51, 33.51], [5.92, 3.56, 33.46], [0.6, 8.88, 33.38], [4.76, 9.51, 32.74], [1.98, 6.58, 32.58], [2.71, 0.51, 32.5], [3.81, 6.1, 32.42], [4.91, 2.01, 32.36], [5.64, 5.61, 32.27], [2.86, 2.69, 32.11], [0.94, 3.39, 31.5], [1.69, 8.62, 31.4], [4.0, 7.74, 31.37], [3.33, 5.16, 30.82], [5.94, 9.66, 30.86], [1.03, 5.3, 30.44], [5.71, 2.07, 30.24], [0.72, 7.35, 29.68], [3.49, 2.49, 29.85], [2.71, 9.27, 29.45], [4.91, 8.42, 29.38], [5.82, 4.05, 29.2], [3.88, 4.57, 28.43], [1.22, 1.79, 28.74], [1.85, 5.31, 28.14], [2.97, 1.22, 28.41], [4.09, 6.93, 27.82], [4.81, 0.77, 28.44], [1.96, 7.63, 27.83], [0.56, 7.7, 26.25], [0.8, 3.58, 27.33], [3.05, 2.7, 27.15], [2.59, 0.12, 26.96], [5.12, 4.57, 26.61], [5.03, 6.51, 25.83]], "relaxed_positions_A": [[5.89, 3.18, 7.52], [3.77, 2.81, 6.84], [2.88, 4.63, 7.76], [0.77, 5.22, 7.34], [5.8, 9.26, 8.59], [3.73, 9.22, 7.92], [3.11, 1.48, 8.38], [0.94, 1.41, 8.33], [4.02, 5.85, 9.23], [0.07, 5.77, 9.28], [0.85, 7.72, 9.68], [3.13, 7.93, 9.67], [3.8, 2.17, 10.34], [6.08, 2.22, 10.27], [0.74, 4.35, 10.75], [3.09, 4.37, 10.77], [0.04, 8.44, 11.76], [3.82, 8.41, 11.77], [3.03, 0.83, 12.05], [0.77, 0.94, 12.09], [6.08, 5.02, 12.8], [3.82, 5.07, 12.91], [3.09, 7.06, 13.26], [0.95, 7.02, 13.31], [4.0, 1.6, 13.97], [0.05, 1.55, 14.02], [0.77, 3.54, 14.37], [3.03, 3.6, 14.48], [3.82, 7.67, 15.19], [6.08, 7.78, 15.23], [0.75, 0.23, 15.53], [3.09, 0.19, 15.57], [0.04, 4.21, 16.51], [3.8, 4.18, 16.55], [3.03, 6.31, 16.85], [0.77, 6.42, 16.89], [6.08, 0.81, 17.6], [3.82, 0.86, 17.71], [3.09, 2.85, 18.06], [0.95, 2.81, 18.11], [4.0, 7.07, 18.77], [0.05, 7.03, 18.82], [0.77, 9.02, 19.17], [3.03, 9.07, 19.28], [3.82, 3.43, 20.01], [6.08, 3.57, 20.04], [0.77, 5.69, 20.33], [3.1, 5.63, 20.31], [0.04, 0.02, 21.32], [3.81, 0.04, 21.3], [3.01, 2.17, 21.79], [0.73, 2.23, 21.73], [0.08, 6.32, 22.41], [3.9, 6.35, 22.43], [3.14, 8.35, 22.79], [1.01, 8.33, 22.91], [3.94, 2.8, 23.77], [0.0, 2.86, 23.67], [0.75, 4.84, 24.04], [2.87, 4.7, 23.48], [3.95, 8.88, 24.65], [0.14, 9.11, 24.92], [0.65, 1.59, 25.22], [2.99, 1.35, 25.42], [4.56, 5.43, 46.94], [4.2, 7.44, 46.69], [0.61, 2.61, 46.3], [0.37, 9.4, 46.04], [2.56, 8.59, 45.8], [3.26, 4.14, 46.13], [1.44, 4.53, 45.13], [4.66, 1.63, 44.84], [5.48, 5.4, 45.09], [0.4, 1.32, 45.04], [1.56, 6.89, 45.02], [2.16, 0.83, 44.6], [5.65, 7.72, 44.63], [3.65, 8.16, 44.0], [4.47, 3.7, 43.94], [0.59, 2.91, 43.75], [6.0, 0.03, 43.38], [2.63, 4.86, 43.36], [3.78, 0.46, 42.98], [2.34, 6.92, 42.68], [3.52, 2.53, 42.36], [0.05, 7.11, 42.35], [5.43, 4.51, 41.84], [1.64, 3.56, 41.8], [2.43, 8.84, 41.7], [0.5, 9.51, 41.09], [3.81, 6.58, 40.93], [4.54, 0.51, 40.84], [5.64, 6.1, 40.77], [0.64, 2.01, 40.7], [1.37, 5.62, 40.62], [4.69, 2.69, 40.46], [2.76, 3.32, 39.82], [3.53, 8.64, 39.74], [5.83, 7.7, 39.7], [5.14, 5.04, 39.23], [1.68, 0.02, 39.17], [2.84, 5.28, 38.85], [1.43, 2.08, 38.54], [2.59, 7.34, 38.22], [5.23, 2.32, 38.15], [4.52, 9.35, 37.69], [0.73, 8.41, 37.64], [1.51, 4.05, 37.56], [5.68, 4.67, 36.92], [2.89, 1.74, 36.76], [3.63, 5.36, 36.68], [4.72, 1.26, 36.61], [5.82, 6.85, 36.54], [0.45, 0.77, 36.45], [3.77, 7.53, 36.3], [1.84, 8.16, 35.65], [2.61, 3.8, 35.58], [4.91, 2.86, 35.53], [4.22, 0.2, 35.06], [0.76, 4.87, 35.0], [1.92, 0.44, 34.68], [0.51, 6.92, 34.37], [1.67, 2.5, 34.05], [4.31, 7.16, 33.98], [3.61, 4.51, 33.52], [5.91, 3.57, 33.47], [0.59, 8.89, 33.4], [4.76, 9.51, 32.75], [1.97, 6.58, 32.6], [2.71, 0.51, 32.51], [3.8, 6.1, 32.44], [4.9, 2.01, 32.37], [5.63, 5.62, 32.28], [2.85, 2.69, 32.13], [0.94, 3.4, 31.52], [1.68, 8.62, 31.42], [4.0, 7.74, 31.38], [3.32, 5.15, 30.84], [5.94, 9.66, 30.87], [1.03, 5.3, 30.45], [5.7, 2.08, 30.26], [0.72, 7.36, 29.7], [3.49, 2.49, 29.86], [2.72, 9.27, 29.46], [4.91, 8.43, 29.39], [5.81, 4.05, 29.22], [3.87, 4.57, 28.45], [1.22, 1.81, 28.76], [1.84, 5.31, 28.17], [2.97, 1.23, 28.42], [4.09, 6.93, 27.84], [4.81, 0.78, 28.45], [1.96, 7.63, 27.85], [0.56, 7.69, 26.27], [0.8, 3.58, 27.35], [3.05, 2.7, 27.16], [2.58, 0.11, 26.98], [5.11, 4.57, 26.64], [5.02, 6.51, 25.86]], "largest_force_eV_per_A": 0.035}, "notes_on_the_results": {"warnings": ["In the slab of Y₆WO₁₂, the elements' potentials have shifted from the bulk's by amounts that differ by 0.34 eV, and their mean places its edges.", "The interface has rearranged, moving an atom of O in Y₆WO₁₂ by 1.3 Å. The work includes that, and another search could end elsewhere."]}, "run_times": ["structure search with the learned potential PET-MAD and D3 (159 atoms): 452 s on 16 vCPUs (AMD EPYC).", "r²SCAN+rVV10 potentials and edges of a bulk crystal in our DFT code, 2 runs (16 to 19 atoms): 6 to 27 s each on 16 vCPUs (AMD EPYC, Intel Xeon).", "HSE06 band edges of a bulk crystal in our DFT code (16 atoms): 15 s on 16 vCPUs (AMD EPYC).", "HSE06 band edges of a bulk crystal in our DFT code (19 atoms): 8 s on 60 vCPUs (AMD EPYC).", "r²SCAN+rVV10 relaxation of a slab in our DFT code, 5 runs (64 to 159 atoms): 47 to 1,233 s each on 16 vCPUs (AMD EPYC).", "r²SCAN+rVV10 single point of a slab in our DFT code, 5 runs (64 to 159 atoms): 37 to 199 s each on 16 vCPUs (AMD EPYC, Intel Xeon)."]}